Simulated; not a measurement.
{"formula": "ScRh3B4", "space_group": "P6_3/m", "property": "plasma frequency and Fermi velocity", "method": {"name": "r²SCAN", "program": "The DFT code and BoltzTraP2 26.3.1", "known_error": "In our tests on 28 metals, its plasma frequencies missed the measured ones by 13% in the median and were mostly too high, most of all in the magnets Fe and FeSn, at 1.7 and 2.6 times the measured."}, "notes": ["BoltzTraP2 interpolated the bands from 2744 irreducible k-points. The sums over the Fermi surface are at 300 K, without spin–orbit coupling. The plasma frequency is Drude's, unscreened. All electrons are taken to have one mean free path λ, which isn't calculated. Correlations that make electrons heavier are left out."], "values": {"plasma_frequency_eV": 1.79, "rms_fermi_velocity_1e5_m_per_s": 3.32, "resistivity_times_mean_free_path_1e-16_ohm_m2": 57.5, "lowest_plasma_frequency_eV": 1.42, "highest_plasma_frequency_eV": 2.36, "resistivity_times_mean_free_path_along_best_axis_1e-16_ohm_m2": 36.4, "resistivity_times_mean_free_path_along_worst_axis_1e-16_ohm_m2": 81.0}, "structure": {"cell": {"a": 7.689, "c": 3.29}, "sites": [["Sc", "2c", "1/3", "2/3", 0.25], ["Rh", "6h", 0.3321, 0.0814, 0.25], ["B", "2b", 0, 0, 0], ["B", "6h", 0.455, 0.408, 0.25]], "relaxed_in": "r²SCAN", "starting_structure": "a guess, made by putting other elements into another crystal's structure, and relaxing or resizing it with learned potentials"}, "ground_state": {"method": "r²SCAN", "program": "dft", "energy_above_hull_meV_per_atom": 0, "magnetic_order": "none"}, "notes_on_the_results": {"notes": ["The plasma frequency is 1.42 eV in the ab plane and 2.36 along c, with a root mean square of 1.79. On their own k-mesh, these sums have 0.12 states per eV and atom at the Fermi level.", "The resistivity times λ is 81.0 × 10⁻¹⁶ Ω m² in the ab plane and 36.4 along c, with a harmonic mean of 57.5."]}, "run_times": {"this_property": ["r²SCAN single point with band energies, 10 runs (16 atoms, 300 k-points): from 7 s (bands at 64 k-points) to 37 s (bands at 1,372 k-points) on 16 vCPUs (AMD EPYC), summing to 3.1 min.", "BoltzTraP2, band interpolation and Boltzmann transport, 5 runs (16 atoms, 4 bands): from 3 s (64 irreducible k-points) to 56 s (2,744 irreducible k-points) on 4 vCPUs (AMD EPYC), summing to 73 s.", "Together these used 54 vCPU-minutes."]}}